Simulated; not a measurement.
{"formula": "Ga2GeO4F2", "space_group": "Pnma", "property": "effective masses", "method": {"name": "r²SCAN without spin–orbit coupling or phonons, as the bare bands' conductivity masses, averaged over each edge's carriers at 300 K", "program": "The DFT code and BoltzTraP2 26.3.1", "known_error": "In our tests against HSE06 with spin–orbit coupling, r²SCAN's mean masses were 8% off for the electrons of 12 semiconductors and 13% off for the holes of nine, which were mostly too light."}, "notes": ["A carrier's mass is the harmonic mean over directions.", "The distance to the next band is the least at one k-point, among the states within 0.1 eV of the edge.", "The remaining notes are on the crystal's structure and ground state.", "The gap in r²SCAN is typically 20 to 30% too narrow, by our tests."], "values": {"electron_mass_mₑ": 0.35, "electron_masses_by_direction_mₑ": {"along b": 0.34, "along a": 0.35, "along c": 0.35}, "electron_density_of_states_mass_mₑ": 0.34, "effective_density_of_conduction_states_at_300_K_per_cm3": 5e+18, "conduction_bottom_at": "Γ", "distance_to_the_next_conduction_band_eV": 2.05, "hole_mass_mₑ": 2.6, "hole_masses_by_direction_mₑ": {"along c": 1.4, "along b": 4.5, "along a": 5.3}, "hole_density_of_states_mass_mₑ": 3.1, "effective_density_of_valence_states_at_300_K_per_cm3": 1.4e+20, "valence_top_at": "Γ", "distance_to_the_next_valence_band_eV": 0.0}, "structure": {"cell": {"a": 9.227, "b": 8.778, "c": 4.855}, "sites": [["Ga", "8d", 0.1292, 0.0833, 0.0976], ["Ge", "4c", 0.4383, 0.25, 0.898], ["O", "4c", 0.0289, 0.25, 0.2835], ["O", "4c", 0.2493, 0.25, 0.9553], ["O", "8d", 0.0084, 0.5866, 0.2131], ["F", "8d", 0.25, 0.5611, 0.9136]], "relaxed_in": "r²SCAN", "starting_structure": "a guess, made by putting other elements into another crystal's structure, and relaxing or resizing it with learned potentials"}, "ground_state": {"method": "r²SCAN", "program": "dft", "energy_above_hull_meV_per_atom": 0, "magnetic_order": "none"}, "run_times": {"this_property": ["r²SCAN single point with band energies, 6 runs (36 atoms, 24 k-points): from 14 s (bands at 36 k-points) to 55 s (bands at 320 k-points) on 16 vCPUs (AMD EPYC), summing to 3.2 min.", "BoltzTraP2, band interpolation and Boltzmann transport (36 atoms, 9 bands, 391 irreducible k-points): 15 s on 4 vCPUs (AMD EPYC).", "Together these used 52 vCPU-minutes."]}}